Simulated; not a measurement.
{"subject": "a clean grain boundary", "material": "MoP (WC type)", "boundary": "(20-23) twin boundary", "method": "Plane-wave PAW DFT in our DFT code, at 0 K, without vibrations or spin–orbit coupling. The cell is a periodic bicrystal of 56 atoms, with two equivalent boundaries about 12 Å apart. r²SCAN relaxed its atoms (to 0.01 eV/Å, from a shaken start in place of the program's test for saddles) and its third vector, with the other two held at r²SCAN's bulk lattice. The boundary's energy is the bicrystal's excess over the perfect crystal, on the same k-points in the plane. The work of separation is the energy to part one boundary into two faces in the same repeat, so it has no plastic work and no larger reconstruction. The faces are as the cut leaves them, and may keep part of the boundary. r²SCAN relaxed the faces on a coarser mesh, and their energy is on the bicrystal's. The values in PBEsol and RPBE are single points on r²SCAN's structures, scaled evenly to each method's own bulk volume. The bicrystal's mesh has 96 k-points, a Gaussian smearing of 0.15 eV is extrapolated to none, and the smooth cutoff's middle is 450 eV in r²SCAN, 450 eV in PBEsol and 450 eV in RPBE. The search for lower electronic states was on for these energies.", "search": "Potentials only proposed the structures. 718 trials, many with annealing, varied the grains' slide and the boundary's number of atoms, in repeats of up to 2 coincidence cells, at the crystal's own composition. Most ran on the learned potential NEP89, and the learned potential PET-MAD ranked the best. The first two searches, which were independent, ended on the same energy. r²SCAN relaxed 2 candidates, and this is the lowest that ended soundly, or the simplest within 0.003 J/m² plus 0.7% of it. The cut is the weakest that the potential found among 46 flat and wavy ones, with the two weakest compared in r²SCAN.", "lab_check": "Our energies of conducting compounds' boundaries have no lab check, as we found no usable measurement.", "our_tests": "These are of samples from all our crystals. Of 62 boundaries searched again, about three times as long and from other seeds, 4 fell by 3 to 5% in energy and no other by over 1%. In 30, grains 1.7 times as thick changed the energy by 1.3% on average (at most 6.5%), and the excess volume by 0.03 Å (10% of its mean). Relaxing 13 again, with no symmetry and the program's own tolerances and test for saddles, left 12 within 0.5%, while one grain of the other transformed. On six, VASP's r²SCAN was within 3% of our DFT code's in the work of separation, and in the energy within 4%, or 0.003 J/m² for a twin of 0.02.", "doubts": ["Its work of separation is an upper bound, as a larger repeat or a further search may find a weaker cut."], "geometry": {"relation": "The upper grain is the lower one turned by 180° about the boundary's normal.", "disorientation_deg": 93, "lower_grain's_directions": {"x": "[1-210]", "y": "[30-3-4]"}, "r²SCAN_lattice_constants_A": [3.235, 3.235, 3.181], "in_series": ["twins by 180° on planes through [1-210], at 75° (twice the plane's angle to (0001))", "twins by 180° about the boundary's normal"]}, "boundary_energy_J_m2": {"r²SCAN": 1.232, "PBEsol": 1.195, "RPBE": 1.08}, "work_of_separation_J_m2": {"r²SCAN": 3.62, "PBEsol": 4.01, "RPBE": 3.03}, "agreement": "The methods agree on the sign of the boundary's energy, and span 12% of r²SCAN's value. The methods agree on the sign of the work of separation, and span 27% of r²SCAN's value.", "r²SCAN_plain_faces": {"about": "r²SCAN relaxed the perfect crystal's slab, 14 Å thick or more and in its smallest repeat, at the flat cut on this plane that the potential found weakest. Where the grains' planes differ, it's the mean of their two slabs. The work to those faces is the work of that cleaving less the boundary's energy.", "work_of_cleaving_the_perfect_crystal_J_m2": 4.76, "work_of_separation_to_those_faces_J_m2": 3.52}, "r²SCAN_form": {"about": "A bond joins unlike atoms within 3.07 Å, so any between like atoms go uncounted. An atom is disturbed if its nearest shells, of twelve or more atoms, lie, as a root mean square, over a tenth of the shortest bond from their places in either grain. A hole's radius is the distance from its middle to the nearest nucleus. Counts are for one boundary.", "excess_volume_A3_per_A2": 0.2, "repeat_in_coincidence_cells": 1, "repeat's_area_A2": 34.1, "the_boundary's_plane_is": "no mirror or glide plane", "disturbed_atoms_per_nm2": 35.2, "net_bonds_missing_per_nm2": 8.8, "bonds_cut_in_separation_per_nm2": 17.6, "shortest_distances_A": {"bicrystal": {"Mo–Mo": 2.84, "Mo–P": 2.38, "P–P": 2.29}, "bulk": {"Mo–Mo": 3.18, "Mo–P": 2.45, "P–P": 3.18}}, "roomiest_hole's_radius_A": {"bicrystal": 2.14, "bulk": 2.03}}, "r²SCAN_sites": {"about": "The 12 most disturbed of the boundary's unlike sites, and then the bulk's.", "columns": ["element", "height_over_the_boundary_A", "in_each_repeat", "bonds", "shortest_bond_A", "mean_bond_A", "voronoi_volume_A3", "bader_charge_e"], "rows": [["P", -0.5, 1, 4, 2.4, 2.43, 15.9, -0.52], ["Mo", -0.55, 1, 5, 2.4, 2.45, 15.5, 0.7], ["Mo", 0.67, 1, 5, 2.38, 2.43, 14.7, 0.73], ["P", 1.51, 1, 5, 2.43, 2.47, 15.0, -0.69], ["Mo", -1.26, 1, 6, 2.46, 2.52, 15.3, 0.8], ["P", -1.03, 1, 7, 2.43, 2.51, 14.1, -0.98], ["Mo", 1.45, 1, 6, 2.41, 2.45, 14.9, 0.83], ["P", 0.6, 1, 6, 2.38, 2.49, 14.9, -0.85], ["Mo", 2.17, 1, 5, 2.43, 2.47, 15.7, 0.74], ["P", -2.08, 1, 5, 2.41, 2.45, 15.0, -0.67], ["Mo", -2.23, 1, 6, 2.4, 2.43, 14.1, 0.81], ["P", 2.44, 1, 6, 2.4, 2.44, 14.2, -0.87], ["Mo", "bulk", null, 6, 2.45, 2.45, 14.4, 0.81], ["P", "bulk", null, 6, 2.45, 2.45, 14.4, -0.81]]}, "r²SCAN_other_forms": [{"repeat_in_coincidence_cells": 1, "boundary_energy_J_m2": 1.563, "excess_volume_A3_per_A2": 0.22}], "r²SCAN_structure": {"about": "The relaxed bicrystal, in Cartesian Å. One boundary lies at z = 12.03, and the other at about 0.", "cell": [[3.235, 0.0, 0.0], [-1.618, 10.542, 0.0], [0.0, 0.0, 24.065]], "atoms": ["P 0.81 2.29 0.60", "Mo 0.81 4.67 0.67", "Mo 2.43 0.63 1.45", "P 0.81 8.64 1.51", "Mo -0.81 6.96 2.17", "P 2.43 4.49 2.44", "Mo 0.81 2.77 3.09", "P 0.81 0.34 3.21", "Mo 0.81 9.17 3.92", "P 0.81 6.74 4.07", "Mo 2.43 5.06 4.80", "P 2.43 2.58 4.91", "Mo 0.81 0.86 5.60", "P -0.81 8.95 5.75", "Mo 0.81 7.27 6.49", "P 0.81 4.84 6.66", "Mo 2.43 3.12 7.31", "P 2.43 0.66 7.40", "Mo -0.81 9.48 8.12", "P -0.81 7.05 8.36", "Mo 0.81 5.36 9.06", "P 0.81 2.92 9.11", "Mo 2.43 1.19 9.80", "P 0.81 9.32 9.95", "Mo -0.81 7.66 10.77", "P 2.43 5.06 11.00", "Mo 0.81 3.31 11.48", "P 0.81 0.80 11.53", "P 0.81 8.25 12.63", "Mo 0.81 5.87 12.71", "Mo -0.81 9.91 13.48", "P 0.81 1.90 13.54", "Mo 2.43 3.58 14.20", "P -0.81 6.05 14.47", "Mo 0.81 7.77 15.12", "P 0.81 10.20 15.25", "Mo 0.81 1.37 15.96", "P 0.81 3.80 16.10", "Mo -0.81 5.48 16.83", "P -0.81 7.96 16.95", "Mo 0.81 9.68 17.63", "P 2.43 1.59 17.78", "Mo 0.81 3.27 18.52", "P 0.81 5.70 18.69", "Mo -0.81 7.42 19.34", "P -0.81 9.88 19.43", "Mo 2.43 1.06 20.15", "P 2.43 3.49 20.39", "Mo 0.81 5.19 21.09", "P 0.81 7.62 21.14", "Mo -0.81 9.36 21.83", "P 0.81 1.22 21.98", "Mo 2.43 2.88 22.80", "P -0.81 5.49 23.03", "Mo 0.81 7.24 23.52", "P 0.81 9.74 23.56"]}, "notes_on_the_results": {"doubts": ["In r²SCAN and RPBE the cleaved cell is spin-polarised."]}, "run_times": ["search for the boundary's low forms, on the learned potential NEP89 (in LAMMPS) and the learned potential PET-MAD, 2 runs: 287 to 501 s each on 16 vCPUs (AMD EPYC).", "r²SCAN relaxation of the bulk, in our DFT code (2 atoms): 25 s on 16 vCPUs (AMD EPYC).", "r²SCAN relaxation of one form of the boundary, with single points of it and of the perfect crystal, in our DFT code, 2 runs (56 atoms): 285 to 340 s each on 16 vCPUs (Intel Xeon).", "r²SCAN single points of the bicrystal and the perfect crystal, in our DFT code, 2 runs (56 atoms): 1,294 to 1,586 s each on 16 vCPUs (Intel Xeon).", "search for the weakest cut, on the learned potential PET-MAD (56 atoms): 45 s on 16 vCPUs (Intel Xeon).", "r²SCAN relaxation and single point of the cleaved cell, in our DFT code, 3 runs (34 to 56 atoms): 1,036 to 4,499 s each on 16 vCPUs (AMD EPYC, Intel Xeon, Intel Xeon 6975P-C).", "PBEsol relaxation of the bulk, in our DFT code (2 atoms): 21 s on 16 vCPUs (AMD EPYC).", "PBEsol single points of the bicrystal and the perfect crystal, in our DFT code (56 atoms): 542 s on 16 vCPUs (Intel Xeon).", "PBEsol single point of the cleaved cell, in our DFT code (56 atoms): 341 s on 16 vCPUs (Intel Xeon).", "RPBE relaxation of the bulk, in our DFT code (2 atoms): 25 s on 16 vCPUs (AMD EPYC).", "RPBE single points of the bicrystal and the perfect crystal, in our DFT code (56 atoms): 427 s on 16 vCPUs (Intel Xeon).", "RPBE single point of the cleaved cell, in our DFT code (56 atoms): 857 s on 16 vCPUs (Intel Xeon).", "search for the perfect crystal's weakest flat cut, on the learned potential PET-MAD (34 atoms): 32 s on 8 vCPUs (AMD EPYC)."]}